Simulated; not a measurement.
{"material": "amorphous As₄₈Se₅₂", "family": "chalcogenide glasses", "design": {"Ge": 0, "As": 48, "Sb": 0, "Si": 0, "Ga": 0, "chalcogens": {"Se": 100}}, "nominal_atomic_percent": {"As": 48, "Se": 52.0}, "method": "One small cell of this glass, which a learned potential quenched from the melt. r²SCAN-D3 in the DFT code relaxed the atoms without spin, in a cell whose volume the potential had set, and HSE06 was run on the result. A gap lies between a cell's highest filled and lowest empty levels at Γ. The gap without tail states leaves about four orbitals per hundred atoms out of each band. The formation energy is from the elements' crystals, with no correction. The quench is many orders of magnitude faster than any real melt's, and the glass has no hydrogen or pores, so a deposited film may be denser or lighter. This composition may crystallise or unmix when it is really melted. In tests r²SCAN-D3 lowered the potential's resting cells by 20 to 75 meV/atom, so the potential's structures are approximate.", "check_against_measurements": "None of these values has been checked against measurements.", "atoms_in_the_cell": {"As": 38, "Se": 41}, "shows_crystalline_order": false, "formation_energy_ev_per_atom": -0.014, "r2scan_gap_ev": 1.139, "r2scan_gap_without_tail_states_ev": 1.689, "hse06_gap_ev": 1.589, "hse06_gap_without_tail_states_ev": 2.163, "relaxation": {"converged": true, "steps": 20, "energy_change_ev": -2.115, "largest_force_left_ev_per_angstrom": 0.045}, "structure_from_the_learned_potential": {"cubic_cell_side_angstrom": 13.338, "positions_angstrom": {"As": [[11.728, 0.04, 6.706], [2.889, 1.606, 11.84], [9.747, 13.126, 12.635], [9.255, 2.766, 10.053], [2.938, 4.774, 10.673], [8.873, 2.077, 6.389], [7.231, 10.959, 12.663], [3.485, 10.766, 12.232], [5.467, 8.063, 10.752], [7.002, 5.516, 3.101], [12.898, 12.934, 4.566], [7.81, 5.517, 0.689], [12.373, 2.605, 13.305], [1.898, 1.554, 2.027], [9.684, 8.83, 2.069], [12.576, 6.908, 1.805], [3.025, 7.288, 10.787], [10.157, 9.354, 11.865], [4.984, 3.934, 9.527], [12.408, 1.418, 9.949], [6.476, 1.72, 5.759], [10.385, 1.894, 3.123], [6.817, 11.785, 5.861], [1.801, 8.116, 5.911], [1.25, 11.38, 8.237], [4.983, 7.422, 0.515], [5.177, 12.015, 0.251], [3.556, 3.359, 7.508], [10.219, 10.268, 5.154], [10.681, 3.683, 1.415], [3.077, 11.685, 3.029], [0.016, 1.668, 7.631], [12.384, 8.129, 11.572], [8.671, 7.167, 9.241], [1.062, 3.73, 1.038], [3.759, 4.177, 3.803], [11.734, 8.249, 7.714], [1.243, 10.553, 5.863]], "Se": [[11.353, 11.427, 11.887], [2.834, 1.98, 4.235], [2.098, 12.634, 11.53], [13.277, 4.788, 2.862], [8.354, 3.755, 8.023], [4.817, 10.355, 10.249], [12.087, 0.529, 0.989], [11.76, 6.229, 12.972], [5.894, 3.4, 2.967], [5.684, 5.279, 12.999], [4.475, 5.002, 5.993], [1.274, 10.071, 2.588], [11.507, 3.648, 10.08], [7.746, 12.768, 11.182], [1.971, 0.3, 7.73], [9.155, 9.502, 9.684], [8.293, 9.527, 3.919], [8.748, 2.913, 0.293], [3.921, 1.69, 0.701], [9.059, 11.62, 6.8], [10.203, 0.676, 9.267], [7.069, 0.095, 4.091], [12.483, 1.969, 4.29], [3.488, 11.182, 5.348], [8.634, 11.913, 1.073], [12.948, 7.136, 5.909], [1.758, 4.602, 8.573], [12.194, 11.557, 8.21], [12.207, 6.784, 9.595], [6.302, 7.367, 8.596], [10.958, 11.939, 3.53], [4.934, 1.73, 10.525], [2.627, 7.201, 13.165], [7.927, 8.011, 0.583], [10.515, 6.815, 3.078], [9.325, 3.573, 4.577], [9.638, 7.224, 7.034], [6.075, 0.099, 7.494], [2.12, 8.068, 3.45], [5.009, 10.526, 2.133], [5.043, 6.906, 2.904]]}}, "structure_relaxed_by_dft": {"cubic_cell_side_angstrom": 13.338, "positions_angstrom": {"As": [[11.877, 0.223, 6.663], [2.768, 1.472, 11.808], [10.21, 13.01, 12.444], [9.625, 3.084, 10.078], [3.003, 4.736, 10.979], [8.63, 1.921, 6.56], [7.426, 11.315, 13.084], [3.72, 10.824, 12.233], [5.551, 8.127, 10.849], [7.0, 5.397, 3.162], [13.1, 13.04, 4.598], [7.609, 5.193, 0.659], [11.918, 2.624, 13.314], [1.47, 1.669, 2.109], [9.803, 9.372, 1.745], [12.509, 6.997, 1.154], [3.13, 7.231, 10.868], [10.68, 9.072, 11.839], [5.016, 3.873, 9.82], [12.718, 1.907, 9.79], [6.208, 1.595, 6.067], [10.217, 1.877, 3.386], [6.749, 11.618, 5.827], [1.406, 8.173, 5.766], [1.2, 11.247, 8.204], [4.981, 7.129, 0.54], [5.226, 12.274, 0.325], [3.598, 3.287, 7.762], [10.387, 10.317, 5.186], [10.363, 3.622, 1.646], [2.933, 11.763, 3.054], [0.319, 1.659, 7.491], [12.918, 8.061, 11.361], [8.628, 6.893, 9.565], [0.729, 3.7, 0.8], [3.643, 4.282, 3.92], [11.323, 8.222, 7.52], [1.034, 10.635, 5.787]], "Se": [[11.757, 11.204, 11.933], [2.663, 2.082, 4.184], [2.131, 12.478, 11.576], [13.2, 5.095, 2.533], [7.972, 3.399, 8.32], [4.892, 10.364, 10.157], [12.206, 0.385, 0.664], [12.143, 5.935, 12.334], [5.755, 3.321, 3.304], [5.355, 4.839, 13.263], [4.044, 5.074, 6.214], [1.148, 10.196, 2.448], [11.68, 4.003, 9.18], [8.04, 12.117, 11.026], [2.114, 0.111, 7.785], [9.392, 9.175, 9.791], [8.544, 9.638, 3.795], [8.273, 2.882, 0.653], [3.553, 1.58, 0.759], [8.993, 11.524, 6.737], [10.47, 0.872, 9.581], [6.651, 0.111, 4.23], [12.486, 2.102, 4.129], [3.367, 10.939, 5.258], [8.911, 12.453, 1.171], [12.559, 7.127, 5.712], [1.733, 4.303, 8.962], [12.195, 11.704, 8.206], [13.13, 7.545, 9.065], [6.36, 7.354, 8.725], [11.261, 11.924, 3.547], [4.958, 1.638, 10.792], [2.67, 7.304, 13.259], [7.799, 8.967, 0.431], [10.339, 7.054, 2.2], [9.289, 3.541, 4.88], [9.69, 6.419, 7.444], [6.147, 13.065, 7.659], [1.832, 8.166, 3.353], [4.951, 10.746, 2.165], [5.212, 6.979, 2.98]]}}, "run_times": ["a learned potential's quench at 0.5 K/ps in LAMMPS, 4 melts to a run, 4 runs (400 atoms): 4,212 to 5,400 s each on 4 vCPUs (AMD EPYC, Intel Xeon).", "a learned potential's quench of 6 small cells in LAMMPS (79 atoms): 334 s on 4 vCPUs (AMD EPYC).", "r²SCAN-D3 relaxation, 6 runs (79 to 80 atoms): 153 to 408 s each on 16 vCPUs (AMD EPYC).", "r²SCAN-D3 single point, 6 runs (79 to 80 atoms): 9 to 13 s each on 16 vCPUs (AMD EPYC).", "HSE06 single point, 6 runs (79 to 80 atoms): 24 to 154 s each on 16 vCPUs (AMD EPYC, Intel Xeon)."]}